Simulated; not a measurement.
{"formula": "K2RaPb4", "space_group": "C2/c", "property": "Bader charges", "method": {"name": "r²SCAN, with Bader's analysis of the density", "program": "our DFT code", "known_error": "In our tests on over 100 crystals, our DFT code's and VASP's mean charges of an element differed by 0.01 e in the median, and by about 0.3 e at most, in perchlorates, where our DFT code's match a calculation with all the electrons."}, "notes": ["A Bader charge is not an oxidation state: in a salt it's usually smaller, and in an alloy it also counts how the atoms share the space.", "Our own script averages the atoms' charges, and gives any maximum of the density on a bond between two like atoms of a non-metal or metalloid to those atoms.", "Electrons between the atoms, as in an electride, count as an atom's unless the density has a maximum there.", "The values leave out spin–orbit coupling.", "The remaining notes are on the crystal's structure and ground state.", "Nearly all the compounds of Ra from which the hull is built are copies of like elements' compounds, so a missing competing phase is likelier than usual."], "caution": "The crystal's structure or ground state is in some doubt; see the notes after the results.", "structure": {"cell": {"a": 21.053, "b": 7.434, "c": 7.059, "beta": 93.95}, "sites": [["K", "8f", 0.1993, 0.0877, 0.2005], ["Ra", "4e", 0, 0.2692, 0.25], ["Pb", "8f", 0.0747, 0.2277, 0.7708], ["Pb", "8f", 0.1491, 0.4824, 0.5165]], "relaxed_in": "r²SCAN", "starting_structure": "a guess, made by putting other elements into another crystal's structure, with its cell estimated from like compounds, by learned potentials and a fit to DFT's volumes"}, "values": {"mean_charges_e": {"K": 0.72, "Ra": 1.29, "Pb": -0.69}, "mean_basin_volumes_Å3": {"K": 25.3, "Ra": 36.6, "Pb": 47.1}}, "ground_state": {"method": "r²SCAN", "program": "our DFT code", "energy_above_hull_meV_per_atom": 12, "magnetic_order": "none"}, "notes_on_the_results": {"notes": ["The remaining notes are on the crystal's structure and ground state.", "The ground state's bands, in r²SCAN, touch or overlap only slightly, and that functional can close a real gap."]}, "run_times": {"this_property": ["Our DFT code, r²SCAN single point with Bader charges (14 atoms, 75 k-points): 19 s on 16 vCPUs (Intel Xeon)."]}}